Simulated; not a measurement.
{"material": "P6₃/m Si₃N₄(10-10) on F-43m BAs(110)", "family": "junctions of semiconductors and insulators", "design": {"substrate": "BAs", "film": "Si3N4", "fit": 1}, "method": "One abrupt interface between two stoichiometric slabs in vacuum, at 0 K, with the film strained to the substrate. Indices are on the axes of each space group's standard setting. Each crystal was relaxed beforehand in r²SCAN+rVV10 in VASP. The learned potential PET-MAD ranked its faces and endings, and with D3 chose the arrangement, and but for magnetic metals and some other magnets set the film's thinning and inner displacements and each slab's far face, which DFT holds as they are. r²SCAN+rVV10 in our DFT code (PAW, 480 eV, dipole correction) relaxed up to 6 Å on each side of the interface, and the same atoms of each slab alone, for up to three pairs of endings. The values are those of the pair with the highest work of separation less the cost of its two cuts, which is the potential's less what the bare slabs gain in DFT. Band edges are those of the unstrained bulk crystals in HSE06, plus any spin–orbit shift from r²SCAN in VASP, lined up by the atoms' potentials in each slab's middle, and followed to the interface along any field there.", "check_against_measurements": {"summary": "The valence offsets were compared with published measurements on 103 pairs, whatever face was measured, and the conduction offsets on 40, many of them derived from measured gaps. They were 0.91 and 0.93 eV off (root mean square). Half of the valence offsets were within 0.38 eV, but 19 missed by over 1 eV, and the worst by 3.9 eV. Sorted afterwards, those with a face that is said to be made neutral by a partly filled plane, or with a warning of a field, did no better than predicting no change, and those with a gap of over 6 eV were about 1.2 eV off. The work and the dipole are unchecked. About a fifth of the library was added after this comparison: most of its magnets, ordered alloys and semimetals, every crystal of over 24 atoms, and those with Pr, Nd or a noble gas.", "properties": {"valence offset": {"bar": "missed, with a mean error in a change of 0.92 eV, against a bar of 0.35 and 1.76 for predicting no change", "least_change_taken_as_resolved": "0.95 eV"}, "conduction offset": {"bar": "missed, with a mean error in a change of 0.70 eV, against a bar of 0.35 and 1.42 for predicting no change", "least_change_taken_as_resolved": "0.95 eV"}}}, "known_limit": "Our DFT code often warns that a k-mesh, which is shifted off Γ, lacks the crystal's symmetry. For 107 bulk crystals with that warning, the HSE06 gaps were within 0.1 eV of VASP's. Its effect on the slabs is untested.", "warnings": ["Nothing tests how far the two crystals would react in time, or whether this interface could be grown. Other faces, endings or oxygen contents can give very different values."], "caution": "Some of these results are doubtful; see the notes after them.", "substrate": {"formula": "BAs", "space_group": "F-43m", "lattice_lengths_A": [4.78, 4.78, 4.78], "face": "(110)", "cells_in_the_ending": 1, "outer_planes_before_relaxing": "BAs, BAs at 1.7 Å", "on_the_relaxed_bare_face": "each element's outermost atom lies at a depth of 0.0 Å for As and 0.5 Å for B", "hse06_gap_eV": 1.75, "r2scan_rvv10_gap_without_spin_orbit_coupling_eV": 1.34, "spin_orbit_coupling_included": true, "bare_ionisation_energy_eV": 5.45, "bare_electron_affinity_eV": 3.69}, "film": {"formula": "Si3N4", "space_group": "P6_3/m", "lattice_lengths_A": [7.597, 7.597, 2.903], "face": "(10-10)", "cells_in_the_ending": 1, "outer_planes_before_relaxing": "Si, N₃ at 0.6 Å, Si at 1.1 Å, Si at 1.5 Å", "on_the_relaxed_bare_face": "each element's outermost atom lies at a depth of 0.0 Å for N and 0.2 Å for Si", "note": "The lattice lengths are the unstrained crystal's, and the bare levels the strained film's.", "hse06_gap_eV": 5.79, "r2scan_rvv10_gap_without_spin_orbit_coupling_eV": 4.97, "spin_orbit_coupling_included": false, "bare_ionisation_energy_eV": 6.75, "bare_electron_affinity_eV": 0.96}, "fit": "3 cells of Si₃N₄(10-10) on 4 of BAs(110), with [1-21-3] along [1-1-1], in 64.6 Å² and 238 atoms; the film is strained by +2.8% and −4.9% in the plane and +0.1% along its normal", "values": {"valence_offset_eV": -1.16, "conduction_offset_eV": 2.88, "work_of_separation_J_per_m2": 1.49, "shortest_distance_across_A": 1.42, "interface_dipole_eV": 0.14, "alignment": "straddling (type I), with the lower conduction edge in BAs and the higher valence edge in BAs"}, "standard_errors": {"valence_offset_eV": 0.07, "conduction_offset_eV": 0.07, "interface_dipole_eV": 0.07}, "definitions": {"valence_offset_eV": "The film's valence edge less the substrate's.", "conduction_offset_eV": "The film's conduction edge less the substrate's.", "work_of_separation_J_per_m2": "The energy to part the interface into two relaxed slabs, with the film still strained.", "shortest_distance_across_A": "The shortest distance between an atom of the substrate and one of the film.", "interface_dipole_eV": "How far joining raises the film's levels against the substrate's, from where a common vacuum level puts them.", "standard_errors": "Rough allowances for tied endings, a field in a slab, charge in r²SCAN's bands or a semimetal's gap on the k-mesh. They aren't statistical, and leave out the method's own error."}, "search": ["the learned potential PET-MAD, with D3's dispersion, relaxed 32 placings, and has a work of separation of 1.47 J/m² for this one", "BAs ends, before relaxing and in one cell of its face, in BAs, BAs at 1.7 Å", "Si₃N₄ ends, before relaxing and in one cell of its face, in Si, N₃ at 0.6 Å, Si at 1.1 Å, Si at 1.5 Å"], "other_endings": [], "bonding": "shortest distance across 1.42 Å (N–B, the film's atom first); contacts within 1.17 times their covalent radii and 0.7 Å of both atoms' shortest: N–B 1.5 per nm² at 1.42 Å, N–As 1.5 per nm² at 2.01 Å, Si–B 1.5 per nm² at 2.06 Å, Si–As 3.1 per nm² at 2.33–2.47 Å", "structure": {"cell_A": [[6.761, 4.78, 0.0], [-6.761, 4.78, 0.0], [0.0, 0.0, 56.0]], "symbols": "B As B As B As B As B As B As B As B As B As B As B As B As B As B As B As B As B As B As B As B As B As B As B As B As B As B As B As B As B As B As B As B As B As B As B As B As B As B As B As B As B As B As B As B As B As B As B As B As B As B As B As B As B As B As B As B As Si N N N Si Si N N Si Si N N N Si Si N N N Si Si N N Si Si N N N Si Si N N N Si Si N N Si Si N N N Si Si N N N Si Si N N Si Si N N N Si Si N N N Si Si N N Si Si N N N Si Si N N N Si Si N N Si Si N N N Si Si N N N Si Si N N Si Si N N N Si Si N N N Si Si N N Si Si N N N Si Si N N N Si Si N N Si Si N N N Si", "substrate_atoms": 112, "positions_from_the_learned_potential_A": [[-1.69, 6.9, 7.53], [-3.38, 5.9, 7.0], [3.38, 4.78, 8.83], [5.07, 3.61, 8.85], [-1.69, 7.16, 10.55], [-3.38, 5.97, 10.53], [-3.38, 4.78, 12.22], [-1.69, 8.37, 12.22], [-1.69, 7.17, 13.91], [-3.38, 5.98, 13.91], [-3.38, 4.78, 15.6], [5.07, 3.59, 15.6], [-1.69, 7.17, 17.29], [-3.38, 5.98, 17.29], [3.38, 4.78, 18.98], [5.07, 3.59, 18.98], [-1.69, 7.17, 20.68], [-3.38, 5.98, 20.68], [-3.38, 4.78, 22.37], [5.07, 3.59, 22.37], [-1.69, 7.17, 24.06], [-3.38, 5.98, 24.06], [-3.38, 4.77, 25.73], [5.07, 3.59, 25.73], [-1.71, 7.18, 27.41], [-3.42, 6.0, 27.41], [-3.38, 4.53, 28.77], [-1.84, 8.24, 29.18], [1.69, 2.12, 7.53], [-0.0, 1.12, 7.0], [-0.0, 4.78, 8.83], [1.69, 3.61, 8.85], [1.69, 2.38, 10.55], [0.0, 1.19, 10.53], [0.0, 0.0, 12.22], [1.69, 3.59, 12.22], [1.69, 2.39, 13.91], [0.0, 1.2, 13.91], [0.0, 0.0, 15.6], [1.69, 3.59, 15.6], [1.69, 2.39, 17.29], [0.0, 1.2, 17.29], [-0.0, 4.78, 18.98], [1.69, 3.59, 18.98], [1.69, 2.39, 20.68], [0.0, 1.2, 20.68], [0.0, 0.0, 22.37], [1.69, 3.59, 22.37], [1.69, 2.39, 24.06], [-0.0, 1.2, 24.06], [-6.75, 4.78, 25.78], [1.67, 3.58, 25.74], [1.63, 2.37, 27.43], [0.01, 1.09, 27.58], [0.05, 9.02, 29.93], [1.62, 3.79, 28.97], [1.69, 6.9, 7.53], [-0.0, 5.9, 7.0], [-0.0, 9.56, 8.83], [-5.07, 3.61, 8.85], [1.69, 7.16, 10.55], [0.0, 5.97, 10.53], [0.0, 4.78, 12.22], [1.69, 8.37, 12.22], [1.69, 7.17, 13.91], [-0.0, 5.98, 13.91], [0.0, 4.78, 15.6], [-5.07, 3.59, 15.6], [1.69, 7.17, 17.29], [0.0, 5.98, 17.29], [-0.0, 9.56, 18.98], [-5.07, 3.59, 18.98], [1.69, 7.17, 20.68], [0.0, 5.98, 20.68], [0.0, 4.78, 22.37], [-5.07, 3.59, 22.37], [1.69, 7.17, 24.06], [-0.0, 5.98, 24.06], [0.0, 4.8, 25.74], [1.69, 8.36, 25.78], [1.71, 7.12, 27.49], [-0.03, 6.03, 27.42], [-0.19, 4.88, 29.05], [1.86, 8.18, 29.42], [-1.69, 2.12, 7.53], [3.38, 5.9, 7.0], [-3.38, 4.78, 8.83], [-1.69, 3.61, 8.85], [-1.69, 2.38, 10.55], [3.38, 5.97, 10.53], [3.38, 4.78, 12.22], [-1.69, 3.59, 12.22], [-1.69, 2.39, 13.91], [3.38, 5.98, 13.91], [3.38, 4.78, 15.6], [-1.69, 3.59, 15.6], [-1.69, 2.39, 17.29], [3.38, 5.98, 17.29], [-3.38, 4.78, 18.98], [-1.69, 3.59, 18.98], [-1.69, 2.39, 20.68], [3.38, 5.98, 20.68], [3.38, 4.78, 22.37], [-1.69, 3.59, 22.37], [-1.69, 2.39, 24.06], [3.38, 5.98, 24.06], [3.37, 4.75, 25.7], [-1.67, 3.58, 25.71], [-1.62, 2.32, 27.32], [3.43, 6.03, 27.33], [3.4, 4.66, 28.7], [-1.7, 3.56, 28.88], [-1.92, 6.04, 48.84], [-5.19, 3.81, 49.0], [-3.55, 6.11, 48.82], [1.27, 5.77, 48.77], [0.71, 7.38, 48.32], [-4.49, 4.8, 47.91], [-3.24, 4.17, 46.91], [0.71, 7.37, 46.57], [1.86, 6.61, 45.57], [-3.16, 4.28, 45.18], [-3.78, 5.8, 44.73], [1.03, 5.43, 44.6], [-4.09, 2.97, 44.54], [-0.59, 5.52, 44.08], [2.55, 7.59, 42.81], [-2.97, 6.95, 42.36], [0.92, 7.68, 42.3], [-3.28, 4.12, 42.14], [-3.89, 5.64, 41.69], [0.09, 6.5, 41.32], [1.22, 5.72, 40.33], [-3.78, 5.81, 39.97], [-2.64, 5.02, 38.98], [1.34, 5.87, 38.61], [0.73, 7.4, 38.15], [-3.47, 3.84, 38.01], [0.41, 4.57, 37.94], [-5.1, 3.93, 37.49], [-1.96, 5.99, 36.22], [-5.21, 3.78, 35.78], [-3.58, 6.08, 35.69], [1.22, 5.72, 35.58], [0.63, 7.25, 35.12], [-4.42, 4.89, 34.71], [-3.31, 4.1, 33.69], [0.79, 7.46, 33.41], [1.88, 6.62, 32.4], [-3.22, 4.21, 31.94], [-3.85, 5.73, 31.4], [1.04, 5.31, 31.67], [2.49, 7.77, 31.22], [-0.54, 5.4, 31.02], [2.59, 2.85, 48.84], [-0.68, 0.62, 49.0], [0.95, 2.93, 48.82], [-0.98, 7.37, 48.77], [5.22, 4.19, 48.32], [0.02, 1.61, 47.91], [1.26, 0.98, 46.91], [5.22, 4.19, 46.57], [-0.39, 8.2, 45.57], [1.34, 1.09, 45.18], [0.73, 2.62, 44.73], [-1.22, 7.02, 44.6], [-6.35, 4.56, 44.54], [-2.85, 7.12, 44.08], [0.29, 9.18, 42.81], [1.54, 3.77, 42.36], [5.43, 4.49, 42.3], [1.22, 0.93, 42.14], [0.61, 2.46, 41.69], [4.6, 3.31, 41.32], [-1.03, 7.31, 40.33], [0.73, 2.62, 39.97], [1.87, 1.83, 38.98], [-0.91, 7.47, 38.61], [5.24, 4.21, 38.15], [-5.73, 5.43, 38.01], [-1.84, 6.16, 37.94], [-0.59, 0.74, 37.49], [2.55, 2.81, 36.22], [-0.7, 0.59, 35.79], [0.93, 2.89, 35.7], [-1.02, 7.31, 35.58], [5.12, 4.06, 35.15], [0.09, 1.72, 34.72], [1.22, 0.9, 33.71], [5.26, 4.23, 33.46], [-0.43, 8.16, 32.49], [1.25, 1.0, 31.99], [0.6, 2.49, 31.57], [-1.22, 6.84, 31.69], [0.21, 9.31, 31.32], [-2.8, 7.1, 31.13], [0.34, 4.45, 48.84], [-2.94, 2.21, 49.0], [-1.3, 4.52, 48.82], [3.52, 4.18, 48.77], [2.97, 5.78, 48.32], [-2.23, 3.21, 47.91], [-0.99, 2.58, 46.91], [2.96, 5.78, 46.57], [4.11, 5.01, 45.57], [-0.91, 2.69, 45.18], [-1.52, 4.21, 44.73], [3.28, 3.84, 44.6], [-1.84, 1.38, 44.54], [1.66, 3.93, 44.08], [4.8, 5.99, 42.81], [-0.71, 5.36, 42.36], [3.17, 6.08, 42.3], [-1.03, 2.52, 42.14], [-1.64, 4.05, 41.69], [2.34, 4.9, 41.32], [3.48, 4.12, 40.33], [-1.52, 4.21, 39.97], [-0.39, 3.43, 38.98], [3.6, 4.28, 38.61], [2.98, 5.8, 38.15], [-1.22, 2.25, 38.01], [2.67, 2.97, 37.94], [-2.85, 2.34, 37.49], [0.29, 4.4, 36.22], [-2.97, 2.19, 35.79], [-1.34, 4.49, 35.7], [3.48, 4.13, 35.59], [2.87, 5.66, 35.13], [-2.17, 3.31, 34.71], [-1.03, 2.52, 33.75], [3.0, 5.88, 33.44], [4.13, 5.06, 32.46], [-1.07, 2.53, 32.0], [-1.57, 4.13, 31.59], [3.23, 3.67, 31.83], [4.76, 6.1, 31.36], [1.65, 3.79, 31.29]], "relaxed_positions_A": [[-1.69, 6.9, 7.53], [-3.38, 5.9, 7.0], [3.38, 4.78, 8.83], [5.07, 3.61, 8.85], [-1.69, 7.16, 10.55], [-3.38, 5.97, 10.53], [-3.38, 4.78, 12.22], [-1.69, 8.37, 12.22], [-1.69, 7.17, 13.91], [-3.38, 5.98, 13.91], [-3.38, 4.78, 15.6], [5.07, 3.59, 15.6], [-1.69, 7.17, 17.29], [-3.38, 5.98, 17.29], [3.38, 4.78, 18.98], [5.07, 3.59, 18.98], [-1.69, 7.17, 20.68], [-3.38, 5.98, 20.68], [-3.38, 4.78, 22.37], [5.07, 3.59, 22.37], [-1.69, 7.17, 24.06], [-3.38, 5.98, 24.06], [-3.38, 4.77, 25.73], [5.07, 3.6, 25.74], [-1.71, 7.18, 27.41], [-3.41, 6.0, 27.43], [-3.33, 4.49, 28.75], [-1.85, 8.22, 29.22], [1.69, 2.12, 7.53], [-0.0, 1.12, 7.0], [-0.0, 4.78, 8.83], [1.69, 3.61, 8.85], [1.69, 2.38, 10.55], [0.0, 1.19, 10.53], [0.0, 0.0, 12.22], [1.69, 3.59, 12.22], [1.69, 2.39, 13.91], [0.0, 1.2, 13.91], [0.0, 0.0, 15.6], [1.69, 3.59, 15.6], [1.69, 2.39, 17.29], [0.0, 1.2, 17.29], [0.0, 4.78, 18.98], [1.69, 3.59, 18.98], [1.69, 2.39, 20.68], [0.0, 1.2, 20.68], [0.0, 0.0, 22.37], [1.69, 3.59, 22.37], [1.69, 2.39, 24.06], [0.0, 1.2, 24.06], [-6.75, 4.79, 25.78], [1.66, 3.57, 25.75], [1.64, 2.37, 27.45], [-0.01, 1.1, 27.57], [0.04, 8.97, 30.01], [1.63, 3.78, 29.03], [1.69, 6.9, 7.53], [-0.0, 5.9, 7.0], [-0.0, 9.56, 8.83], [-5.07, 3.61, 8.85], [1.69, 7.16, 10.55], [0.0, 5.97, 10.53], [0.0, 4.78, 12.22], [1.69, 8.37, 12.22], [1.69, 7.17, 13.91], [0.0, 5.98, 13.91], [0.0, 4.78, 15.6], [-5.07, 3.59, 15.6], [1.69, 7.17, 17.29], [0.0, 5.98, 17.29], [0.0, 9.56, 18.98], [-5.07, 3.59, 18.98], [1.69, 7.17, 20.68], [0.0, 5.98, 20.68], [0.0, 4.78, 22.37], [-5.07, 3.59, 22.37], [1.69, 7.17, 24.06], [0.0, 5.98, 24.06], [-0.0, 4.8, 25.74], [1.69, 8.37, 25.79], [1.71, 7.12, 27.49], [-0.04, 6.0, 27.45], [-0.2, 4.86, 29.08], [1.87, 8.19, 29.43], [-1.69, 2.12, 7.53], [3.38, 5.9, 7.0], [-3.38, 4.78, 8.83], [-1.69, 3.61, 8.85], [-1.69, 2.38, 10.55], [3.38, 5.97, 10.53], [3.38, 4.78, 12.22], [-1.69, 3.59, 12.22], [-1.69, 2.39, 13.91], [3.38, 5.98, 13.91], [3.38, 4.78, 15.6], [-1.69, 3.59, 15.6], [-1.69, 2.39, 17.29], [3.38, 5.98, 17.29], [-3.38, 4.78, 18.98], [-1.69, 3.59, 18.98], [-1.69, 2.39, 20.68], [3.38, 5.98, 20.68], [3.38, 4.78, 22.37], [-1.69, 3.59, 22.37], [-1.69, 2.39, 24.06], [3.38, 5.98, 24.06], [3.36, 4.74, 25.7], [-1.67, 3.6, 25.71], [-1.65, 2.35, 27.3], [3.42, 6.03, 27.33], [3.4, 4.67, 28.73], [-1.69, 3.42, 29.03], [-1.9, 5.99, 48.92], [-5.18, 3.76, 49.07], [-3.54, 6.07, 48.9], [1.28, 5.73, 48.85], [0.73, 7.33, 48.4], [-4.47, 4.76, 47.98], [-3.23, 4.12, 46.99], [0.72, 7.33, 46.64], [1.87, 6.56, 45.65], [-3.15, 4.24, 45.26], [-3.76, 5.76, 44.8], [1.04, 5.38, 44.68], [-4.08, 2.92, 44.61], [-0.58, 5.48, 44.16], [2.56, 7.54, 42.88], [-2.95, 6.91, 42.44], [0.93, 7.63, 42.37], [-3.27, 4.07, 42.22], [-3.88, 5.6, 41.77], [0.1, 6.45, 41.4], [1.24, 5.67, 40.41], [-3.76, 5.76, 40.05], [-2.63, 4.97, 39.06], [1.36, 5.83, 38.69], [0.74, 7.35, 38.23], [-3.46, 3.79, 38.09], [0.43, 4.52, 38.02], [-5.09, 3.88, 37.57], [-1.95, 5.95, 36.3], [-5.2, 3.73, 35.85], [-3.57, 6.04, 35.76], [1.23, 5.67, 35.66], [0.64, 7.2, 35.19], [-4.4, 4.85, 34.78], [-3.29, 4.06, 33.76], [0.8, 7.4, 33.48], [1.91, 6.58, 32.46], [-3.19, 4.16, 32.02], [-3.83, 5.69, 31.45], [1.06, 5.28, 31.71], [2.51, 7.74, 31.28], [-0.52, 5.37, 31.05], [2.6, 2.81, 48.92], [-0.67, 0.57, 49.07], [0.97, 2.88, 48.9], [-0.97, 7.32, 48.85], [5.23, 4.14, 48.4], [0.03, 1.57, 47.98], [1.28, 0.94, 46.99], [5.23, 4.14, 46.64], [-0.38, 8.15, 45.65], [1.36, 1.05, 45.26], [0.74, 2.57, 44.8], [-1.21, 6.98, 44.68], [-6.34, 4.52, 44.61], [-2.83, 7.07, 44.16], [0.31, 9.13, 42.88], [1.55, 3.72, 42.44], [5.44, 4.44, 42.37], [1.24, 0.88, 42.22], [0.63, 2.41, 41.77], [4.61, 3.27, 41.4], [-1.02, 7.26, 40.41], [0.75, 2.57, 40.05], [1.88, 1.79, 39.06], [-0.9, 7.42, 38.69], [5.25, 4.16, 38.23], [-5.71, 5.39, 38.09], [-1.83, 6.11, 38.02], [-0.58, 0.7, 37.57], [2.56, 2.76, 36.3], [-0.68, 0.54, 35.87], [0.94, 2.85, 35.78], [-1.01, 7.26, 35.66], [5.14, 4.01, 35.23], [0.1, 1.67, 34.79], [1.24, 0.86, 33.78], [5.27, 4.17, 33.54], [-0.42, 8.12, 32.56], [1.28, 0.95, 32.05], [0.63, 2.45, 31.64], [-1.2, 6.82, 31.71], [0.23, 9.26, 31.38], [-2.79, 7.06, 31.18], [0.35, 4.4, 48.92], [-2.92, 2.17, 49.07], [-1.29, 4.47, 48.9], [3.54, 4.13, 48.85], [2.98, 5.74, 48.4], [-2.22, 3.16, 47.98], [-0.98, 2.53, 46.99], [2.98, 5.73, 46.64], [4.13, 4.97, 45.65], [-0.9, 2.64, 45.26], [-1.51, 4.16, 44.8], [3.3, 3.79, 44.68], [-1.83, 1.33, 44.61], [1.67, 3.88, 44.16], [4.81, 5.95, 42.88], [-0.7, 5.31, 42.44], [3.19, 6.04, 42.37], [-1.02, 2.48, 42.22], [-1.63, 4.0, 41.77], [2.36, 4.86, 41.4], [3.49, 4.08, 40.41], [-1.51, 4.17, 40.05], [-0.37, 3.38, 39.06], [3.61, 4.23, 38.69], [3.0, 5.76, 38.23], [-1.21, 2.2, 38.09], [2.68, 2.93, 38.02], [-2.83, 2.29, 37.57], [0.31, 4.35, 36.3], [-2.95, 2.15, 35.86], [-1.32, 4.45, 35.78], [3.49, 4.09, 35.67], [2.88, 5.62, 35.21], [-2.15, 3.27, 34.79], [-1.01, 2.48, 33.83], [3.0, 5.82, 33.52], [4.15, 5.01, 32.55], [-1.05, 2.5, 32.07], [-1.53, 4.12, 31.69], [3.26, 3.62, 31.9], [4.79, 6.05, 31.45], [1.67, 3.75, 31.36]], "largest_force_eV_per_A": 0.058}, "notes_on_the_results": {"warnings": ["The slab of Si₃N₄ carries a field, by which its levels are put 0.49 eV higher at the interface than in its middle. The values are less sure for that.", "Alone, the slab of Si₃N₄ has states deep in its gap, as a face that isn't fully reconstructed does. Its bare levels, the dipole and the work may therefore be far from a real surface's, and so may the line-up where the crystals hardly bond."]}, "run_times": ["structure search with the learned potential PET-MAD and D3 (238 atoms): 594 s on 16 vCPUs (AMD EPYC).", "r²SCAN+rVV10 potentials and edges of a bulk crystal in our DFT code, 2 runs (2 to 14 atoms): 4 to 7 s each on 16 vCPUs (AMD EPYC).", "HSE06 band edges of a bulk crystal in our DFT code, 2 runs (2 to 14 atoms): 8 to 12 s each on 16 vCPUs (AMD EPYC, Intel Xeon).", "r²SCAN+rVV10 relaxation of a slab in our DFT code, 3 runs (112 to 238 atoms): 69 to 533 s each on 16 vCPUs (AMD EPYC).", "r²SCAN+rVV10 single point of a slab in our DFT code, 3 runs (112 to 238 atoms): 102 to 451 s each on 16 vCPUs (AMD EPYC, Intel Xeon)."]}